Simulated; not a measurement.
{"subject": "Diffusion of Th along the coherent interface of Ir(111) with Ru(0001)", "series": ["Solutes and the host's own atoms diffusing along the coherent interface of Ir(111) with Ru(0001), in which the moving element changes", "Diffusion of Th along interfaces of Ir (fcc), in which the liner or cap changes"], "method": "Plane-wave PAW r²SCAN, at a cutoff of 570 eV, with no spin–orbit coupling, zero-point energy, tunnelling or entropy. The periodic cell has 120 sites and one defect, 9.4 Å from its images. Its size is fixed, as are the atoms at its second interface, 13.3 Å away through the Ir and 8.5 Å on the other side. The perfect crystal's cell has 108 sites, and meshes that are about as dense. A learned potential proposed the defect's forms and the hops between them, some of several atoms at once, from 4.5 Å into the Ir, where heights are negative, to 1.0 Å beyond the interface. The guest wasn't tried on the sites of the Ru or inside that, where it may lie lower. An optimiser of ours then relaxed on r²SCAN's forces the forms that might be lowest, and the forms and saddles of the lowest routes, aiming at 0.03 eV/Å, on 6 k-points and with a Gaussian smearing of 0.25 eV. Those runs had no spin. It passed by those of the host's hops that the potential, corrected by the case's DFT results, put about 0.3 eV or more under their route's top. Hops in which atoms pass from site to site in a ring round the cell were left out. Each relaxed hop was traced from end to end, in steps that move no atom by more than about 1 Å, so a short one may have no points but its ends and its top. No frequencies were calculated. Each energy is a single point on 36 k-points, with a search for lower electronic states, extrapolated from a smearing of 0.15 eV. There the program solves a few k-points and interpolates to the rest, and the search's trials take a coarser mesh. The other methods are such single points on r²SCAN's deciding structures, on 36 k-points, scaled to their own volume of Ir: PBEsol (360 eV, lengths × 0.9959) and RPBE (360 eV, lengths × 1.011). Lengths, charges and moments are r²SCAN's. A route is a chain of hops that carries Th on without end, at least partly along the named direction, and its migration barrier is its highest point over that defect's lowest form. A guest and its vacancy or extra atom travel together, within about half the cell's width, so routes on which they part are left out. Each activation energy counts from the lowest state in its own cell, so where the interface binds the mover it can have a higher one than the crystal and still carry more. An activation energy adds the cost of forming that defect from the lowest state of Th in the same cell, with the host's atoms taken from or given to the perfect crystal.", "known_errors": "In random cases without a gap, a second search, twice as hard and on another potential, changed the easiest direction's value by 0.03 eV on average (2% of the mean value), and by over 0.1 eV in 4 of 32, and the other direction's by 0.02 eV on average (1% of the mean value), and by over 0.1 eV in 3 of 32. In tests, mostly of metals' grain boundaries, a new search in a cell of about twice the area changed the easiest direction's value by 0.15 eV on average (8% of the mean value), and by over 0.1 eV in 7 of 12, and the other direction's by 0.13 eV on average (6% of the mean value), and by over 0.1 eV in 3 of 11. One ordered boundary or interface at 0 K isn't a real one, which is more disordered and has many routes.", "lab_check": "This sort missed its lab check, of activation energies along wires' interfaces. Differences between liners or caps were off by 0.39 eV, or 128% of their measured size. Real liners and caps are often amorphous, and ours are crystals.", "clean_interface": {"method": "r²SCAN", "surface_cells_of_wire_and_partner": [1, 1], "angle_between_their_shortest_lattice_vectors_deg": 0.0, "wire_strain_percent": 0, "partner_principal_strains_percent": [0.5, 0.5], "wire_thickness_A": 13.3, "partner_thickness_A": 8.5, "wire_atoms_in_a_full_layer": 12, "wire_atoms_added_at_the_interface": 0, "wires_outer_layers": [{"atoms": 12, "spacing_from_the_partners_first_layer_A": 2.17}], "pairs_across_the_interface": {"Ir-Ru": {"shortest_A": 2.68, "within_3.44_A": {"pairs_per_nm2": 46.9, "mean_A": 2.68}}}, "work_of_separation_J_m2": 5.48, "work_of_parting_one_layer_within_the_wire_J_m2": 4.76, "found_by": "learned potentials' searches over translations and the number of the wire's atoms, with the lowest forms relaxed in r²SCAN. The orientation and termination were chosen, and the interface was kept sharp."}, "in_the_perfect_crystal": [{"defect": "Th on a site", "searched": {"PET-MAD": {"starts": 5, "forms": 1}, "r²SCAN": {"forms": 1}}, "forms": [{"form": "A", "Th": {"neighbours_A": {"Ir": [2.81, 2.81, 2.81, 2.81, 2.81, 2.81, 2.81, 2.81, 2.81, 2.81, 2.81, 2.81]}, "next_atom_beyond_those_A": 3.84, "Voronoi_volume_A3": 15.7, "from_the_nearest_Ir_site_A": 0.0, "Bader_charge_e": 1.69}, "over_the_lowest_form_eV": {"r²SCAN": 0.0}}], "lowest_form_over_the_lowest_state_of_Th_here_eV": {"r²SCAN": 0.0, "PBEsol": 0.0, "RPBE": 0.0}}, {"defect": "Th in place of Ir, with one Ir vacancy", "searched": {"PET-MAD": {"starts": 20, "forms": 4, "paths": 8}, "r²SCAN": {"forms": 2, "paths": 2}}, "forms": [{"form": "A", "Th": {"neighbours_A": {"Ir": [2.68, 2.68, 2.69, 2.69, 2.84, 2.85, 3.01, 3.01, 3.01, 3.01, 3.19, 3.48, 3.48]}, "next_atom_beyond_those_A": 3.87, "Voronoi_volume_A3": 18.1, "from_the_nearest_Ir_site_A": 0.49, "Bader_charge_e": 1.76}, "emptiest_Ir_site_before_it_was_emptied": {"neighbours_A": {"Ir": [2.72, 2.72, 2.72, 2.72, 2.72, 2.72, 2.72, 2.72, 2.72, 2.72, 2.72, 2.72]}, "next_atom_beyond_those_A": 3.84, "Voronoi_volume_A3": 14.2}, "nearest_atom_to_that_site_now_A": 2.23, "Th_to_that_A": 2.23, "over_the_lowest_form_eV": {"r²SCAN": 0.0}}, {"form": "B", "Th": {"neighbours_A": {"Ir": [2.81, 2.81, 2.81, 2.81, 2.81, 2.82, 2.82, 2.82, 2.82, 2.82, 2.83, 2.83]}, "next_atom_beyond_those_A": 3.82, "Voronoi_volume_A3": 15.8, "from_the_nearest_Ir_site_A": 0.03, "Bader_charge_e": 1.68}, "emptiest_Ir_site_before_it_was_emptied": {"neighbours_A": {"Ir": [2.72, 2.72, 2.72, 2.72, 2.72, 2.72, 2.72, 2.72, 2.72, 2.72, 2.72, 2.72]}, "next_atom_beyond_those_A": 3.84, "Voronoi_volume_A3": 14.2}, "nearest_atom_to_that_site_now_A": 2.6, "Th_to_that_A": 4.68, "over_the_lowest_form_eV": {"r²SCAN": 1.18}}], "lowest_form_over_the_lowest_state_of_Th_here_eV": {"r²SCAN": 0.45, "PBEsol": 0.73, "RPBE": 0.51}, "main_hops": [{"hop": 1, "between_forms": ["A", "A"], "atoms_that_move_A": [["Th", 1.74]], "Th_at_the_top": {"neighbours_A": {"Ir": [2.58, 2.58, 2.58, 2.58]}, "next_atom_beyond_those_A": 3.07, "Voronoi_volume_A3": 19.2, "Bader_charge_e": 1.76}, "top_over_its_two_ends_eV": {"r²SCAN": [0.26, 0.26]}, "top_over_the_lowest_form_eV": {"r²SCAN": 0.26}}, {"hop": 2, "between_forms": ["A", "B"], "atoms_that_move_A": [["Ir", 2.57]], "Ir_at_the_top": {"neighbours_A": {"Ir": [2.47, 2.48, 2.52, 2.53, 2.87, 2.9, 2.99, 3.06], "Th": [3.1]}, "next_atom_beyond_those_A": 3.52, "Voronoi_volume_A3": 17.7, "Bader_charge_e": -0.05}, "top_over_its_two_ends_eV": {"r²SCAN": [2.54, 1.36]}, "top_over_the_lowest_form_eV": {"r²SCAN": 2.54}}], "lowest_route_in_any_direction": {"hops_in_a_repeat": 7, "repeat_A": 2.72, "highest_hop": 2, "migration_barrier_eV": {"r²SCAN": 2.54, "PBEsol": 2.65, "RPBE": 2.36}}}, {"defect": "Th as an interstitial, or on a site beside an interstitial Ir atom", "not_calculated": "The learned potential put this defect's forms, and any routes that it found, over 1 eV above another's."}], "at_the_interface": [{"defect": "Th on a site", "searched": {"PET-MAD": {"starts": 10, "forms": 2}, "r²SCAN": {"forms": 2}}, "forms": [{"form": "A", "Th": {"height_A": -3.29, "neighbours_A": {"Ir": [2.79, 2.79, 2.79, 2.79, 2.79, 2.79, 2.83, 2.83, 2.83, 2.84, 2.84, 2.84]}, "next_atom_beyond_those_A": 3.83, "Voronoi_volume_A3": 15.7, "from_the_nearest_Ir_site_A": 0.04, "Bader_charge_e": 1.67}, "over_the_lowest_form_eV": {"r²SCAN": 0.0}}], "lowest_form_over_the_lowest_state_of_Th_here_eV": {"r²SCAN": 0.0, "PBEsol": 0.0, "RPBE": 0.0}}, {"defect": "Th in place of Ir, with one Ir vacancy", "searched": {"PET-MAD": {"starts": 44, "forms": 12, "paths": 41}, "r²SCAN": {"forms": 2, "paths": 3}}, "forms": [{"form": "A", "Th": {"height_A": -3.31, "neighbours_A": {"Ir": [2.65, 2.66, 2.7, 2.7, 2.86, 2.86, 3.01, 3.01, 3.03, 3.04, 3.19]}, "next_atom_beyond_those_A": 3.5, "Voronoi_volume_A3": 18.2, "from_the_nearest_Ir_site_A": 0.49, "Bader_charge_e": 1.74}, "emptiest_Ir_site_before_it_was_emptied": {"height_A": -3.34, "neighbours_A": {"Ir": [2.71, 2.71, 2.71, 2.72, 2.72, 2.72, 2.72, 2.72, 2.72, 2.74, 2.74, 2.74]}, "next_atom_beyond_those_A": 3.84, "Voronoi_volume_A3": 14.3}, "nearest_atom_to_that_site_now_A": 2.23, "Th_to_that_A": 2.23, "over_the_lowest_form_eV": {"r²SCAN": 0.0}}, {"form": "B", "Th": {"height_A": -3.29, "neighbours_A": {"Ir": [2.8, 2.8, 2.82, 2.82, 2.83, 2.83, 2.83, 2.83, 2.83, 2.83, 2.83, 2.84]}, "next_atom_beyond_those_A": 3.83, "Voronoi_volume_A3": 15.9, "from_the_nearest_Ir_site_A": 0.04, "Bader_charge_e": 1.66}, "emptiest_Ir_site_before_it_was_emptied": {"height_A": -3.34, "neighbours_A": {"Ir": [2.71, 2.71, 2.71, 2.72, 2.72, 2.72, 2.72, 2.72, 2.72, 2.74, 2.74, 2.74]}, "next_atom_beyond_those_A": 3.84, "Voronoi_volume_A3": 14.3}, "nearest_atom_to_that_site_now_A": 2.6, "Th_to_that_A": 4.7, "over_the_lowest_form_eV": {"r²SCAN": 1.3}}], "lowest_form_over_the_lowest_state_of_Th_here_eV": {"r²SCAN": 0.41, "PBEsol": 0.72, "RPBE": 0.48}, "main_hops": [{"hop": 1, "between_forms": ["A", "A"], "atoms_that_move_A": [["Th", 1.75]], "Th_at_the_top": {"height_A": -3.31, "neighbours_A": {"Ir": [2.55, 2.56, 2.59, 2.59]}, "next_atom_beyond_those_A": 3.09, "Voronoi_volume_A3": 19.3, "Bader_charge_e": 1.75}, "top_over_its_two_ends_eV": {"r²SCAN": [0.25, 0.25]}, "top_over_the_lowest_form_eV": {"r²SCAN": 0.25}}, {"hop": 2, "between_forms": ["A", "B"], "atoms_that_move_A": [["Ir", 2.57]], "Ir_at_the_top": {"height_A": -3.14, "neighbours_A": {"Ir": [2.45, 2.46, 2.5, 2.57, 2.82, 2.83], "Th": [3.05]}, "next_atom_beyond_those_A": 3.12, "Voronoi_volume_A3": 17.7, "Bader_charge_e": -0.07}, "top_over_its_two_ends_eV": {"r²SCAN": [2.64, 1.33]}, "top_over_the_lowest_form_eV": {"r²SCAN": 2.64}}], "lowest_route_along_[-101]": {"hops_in_a_repeat": 10, "repeat_A": {"[-101]": 1.36, "[1-21]": 2.36}, "highest_hop": 2, "migration_barrier_eV": {"r²SCAN": 2.64, "PBEsol": 2.73, "RPBE": 2.43}}, "lowest_route_along_[1-21]": {"hops_in_a_repeat": 10, "repeat_A": {"[-101]": 1.36, "[1-21]": 2.36}, "highest_hop": 2, "migration_barrier_eV": {"r²SCAN": 2.64, "PBEsol": 2.73, "RPBE": 2.43}}}, {"defect": "Th as an interstitial, or on a site beside an interstitial Ir atom", "not_calculated": "The learned potential put this defect's forms, and any routes that it found, over 1 eV above another's."}], "result": {"in the perfect crystal": {"carried_in_r²SCAN_by": "Th in place of Ir, with one Ir vacancy", "activation_energy_eV": {"r²SCAN": 3.0, "PBEsol": 3.38, "RPBE": 2.86}}, "along [-101]": {"carried_in_r²SCAN_by": "Th in place of Ir, with one Ir vacancy", "activation_energy_eV": {"r²SCAN": 3.05, "PBEsol": 3.45, "RPBE": 2.9}}, "along [1-21]": {"carried_in_r²SCAN_by": "Th in place of Ir, with one Ir vacancy", "activation_energy_eV": {"r²SCAN": 3.05, "PBEsol": 3.45, "RPBE": 2.9}}, "segregation_energy_eV_negative_if_bound": {"r²SCAN": 0.0, "PBEsol": -0.03, "RPBE": 0.01}, "easiest_top_over_the_lowest_state_in_the_perfect_crystal_eV": {"r²SCAN": 3.05, "PBEsol": 3.42, "RPBE": 2.92}, "easiest_direction_less_the_perfect_crystal_eV": {"r²SCAN": 0.05, "PBEsol": 0.07, "RPBE": 0.04}, "agreement": "In PBEsol the activation energy is higher along the interface. In r²SCAN and RPBE the difference is within 0.05 eV of zero. They span 0.03 eV, or 43% of the largest.", "with_the_segregation_energy_counted": {"about": "That difference plus the segregation energy is the change in the activation energy of the flux of Th, while it's dilute and in equilibrium with the perfect crystal. A strongly bound one soon fills its sites, and then gains less.", "easiest_direction_less_the_perfect_crystal_eV": {"r²SCAN": 0.06, "PBEsol": 0.04, "RPBE": 0.06}, "agreement": "In r²SCAN and RPBE that flux has a higher activation energy along the interface. In PBEsol the difference is within 0.05 eV of zero. They span 0.02 eV, or 33% of the largest."}, "log10_rates": {"about": "The common logarithm of (kT/h) exp(−E/kT), per second, with that activation energy as E. The prefactor is assumed, and entropies and correlation are left out, so it may be off by a few powers of ten.", "at_100_C": {"easiest direction": {"r²SCAN": -28.3, "PBEsol": -33.7, "RPBE": -26.3, "spread": 7.4}, "perfect crystal": {"r²SCAN": -27.6, "PBEsol": -32.8, "RPBE": -25.7, "spread": 7.1}}, "at_400_C": {"easiest direction": {"r²SCAN": -9.7, "PBEsol": -12.7, "RPBE": -8.6, "spread": 4.1}, "perfect crystal": {"r²SCAN": -9.3, "PBEsol": -12.2, "RPBE": -8.3, "spread": 3.9}}}}, "structures": {"of": "Th in place of Ir, with one Ir vacancy, at the interface, relaxed in r²SCAN", "cell_A": [[8.1561, 4.7089, 0.0], [-8.1561, 4.7089, 0.0], [0.0, 0.0, 21.8295]], "interface_at_z_A": 10.91, "symbols": "Ru Ru Ru Ru Ru Ru Ru Ru Ru Ru Ru Ru Ir Ir Ir Ir Ir Ir Ir Ir Ir Ir Ir Ir Ru Ru Ru Ru Ru Ru Ru Ru Ru Ru Ru Ru Ru Ru Ru Ru Ru Ru Ru Ru Ru Ru Ru Ru Ru Ru Ru Ru Ru Ru Ru Ru Ru Ru Ru Ru Ir Ir Ir Ir Ir Ir Ir Ir Ir Ir Ir Ir Ir Ir Ir Ir Ir Ir Ir Ir Ir Ir Ir Ir Ir Ir Ir Ir Ir Ir Ir Ir Ir Ir Ir Ir Ir Ir Ir Ir Ir Ir Ir Ir Ir Ir Ir Ir Ir Ir Ir Ir Ir Ir Ir Ir Ir Ir Th", "lowest_form_A": [[-1.36, 2.36, 18.34], [-2.72, 4.71, 18.34], [2.71, 0.0, 18.34], [1.35, 2.36, 18.34], [-0.01, 4.71, 18.34], [4.07, 2.36, 18.34], [2.71, 4.71, 18.34], [1.35, 7.06, 18.34], [6.79, 2.36, 18.34], [5.43, 4.71, 18.34], [4.07, 7.06, 18.34], [8.15, 4.71, 18.34], [-4.08, 3.92, 20.51], [-5.44, 6.28, 20.51], [-0.01, 1.57, 20.51], [-1.36, 3.92, 20.51], [-2.72, 6.28, 20.51], [1.35, 3.92, 20.51], [-0.01, 6.28, 20.51], [-1.36, 8.63, 20.51], [4.07, 3.92, 20.51], [2.71, 6.28, 20.51], [1.35, 8.63, 20.51], [5.43, 6.28, 20.51], [-4.1, 3.93, 12.04], [-1.36, 2.35, 14.13], [-4.09, 3.92, 16.24], [-5.44, 6.28, 12.01], [-2.72, 4.71, 14.13], [-5.45, 6.28, 16.24], [0.0, 1.57, 12.02], [2.71, 0.0, 14.12], [-0.0, 1.57, 16.24], [-1.34, 3.92, 12.05], [1.36, 2.35, 14.12], [-1.36, 3.92, 16.24], [-2.72, 6.32, 12.07], [0.0, 4.71, 14.12], [-2.72, 6.28, 16.24], [1.35, 3.92, 12.01], [4.07, 2.36, 14.13], [1.35, 3.92, 16.24], [-0.01, 6.28, 12.02], [2.72, 4.71, 14.11], [-0.0, 6.28, 16.24], [-1.36, 8.64, 12.01], [1.35, 7.07, 14.12], [-1.36, 8.64, 16.24], [4.07, 3.91, 12.0], [6.8, 2.37, 14.13], [4.07, 3.92, 16.24], [2.69, 6.27, 12.04], [5.43, 4.71, 14.12], [2.71, 6.28, 16.24], [1.37, 8.64, 12.0], [4.07, 7.06, 14.13], [1.35, 8.63, 16.24], [5.44, 6.27, 12.02], [8.16, 4.71, 14.11], [5.43, 6.28, 16.24], [-2.72, 3.14, 0.92], [-1.37, 2.36, 3.14], [-4.17, 3.93, 5.22], [-1.34, 2.34, 9.87], [-4.08, 5.5, 0.92], [-2.72, 4.72, 3.12], [-5.43, 6.27, 5.37], [-2.68, 4.8, 9.99], [1.35, 0.79, 0.92], [2.68, 0.02, 3.08], [-0.02, 1.58, 5.37], [1.38, 0.79, 7.58], [2.73, 0.0, 9.82], [-0.0, 3.14, 0.93], [1.35, 2.36, 3.14], [-1.32, 3.92, 5.3], [0.01, 3.12, 7.57], [1.38, 2.35, 9.82], [-1.36, 5.5, 0.92], [0.01, 4.73, 3.1], [-2.74, 6.26, 5.39], [-1.27, 5.6, 7.6], [0.0, 4.69, 9.83], [2.72, 3.14, 0.92], [4.08, 2.35, 3.15], [1.36, 3.92, 5.36], [2.75, 3.07, 7.58], [4.08, 2.35, 9.82], [1.36, 5.5, 0.93], [2.72, 4.7, 3.14], [-0.0, 6.29, 5.35], [1.37, 5.46, 7.58], [2.72, 4.71, 9.83], [-0.01, 7.85, 0.94], [1.36, 7.07, 3.14], [-1.38, 8.63, 5.36], [-0.03, 7.89, 7.58], [1.35, 7.07, 9.84], [5.43, 3.14, 0.93], [6.79, 2.35, 3.14], [4.07, 3.9, 5.38], [5.41, 3.12, 7.58], [6.79, 2.39, 9.84], [4.07, 5.49, 0.92], [5.43, 4.69, 3.12], [2.72, 6.27, 5.37], [4.08, 5.48, 7.59], [5.44, 4.73, 9.83], [2.71, 7.85, 0.91], [4.08, 7.04, 3.11], [1.33, 8.66, 5.36], [2.57, 7.82, 7.55], [4.04, 7.02, 9.91], [6.79, 5.5, 0.92], [8.14, 4.72, 3.14], [5.43, 6.27, 5.34], [6.78, 5.51, 7.58], [8.16, 4.72, 9.84], [-2.97, 3.56, 7.61]], "top_of_the_easiest_route_A": [[-1.36, 2.36, 18.34], [-2.72, 4.71, 18.34], [2.71, 0.0, 18.34], [1.35, 2.36, 18.34], [-0.01, 4.71, 18.34], [4.07, 2.36, 18.34], [2.71, 4.71, 18.34], [1.35, 7.06, 18.34], [6.79, 2.36, 18.34], [5.43, 4.71, 18.34], [4.07, 7.06, 18.34], [8.15, 4.71, 18.34], [-4.08, 3.92, 20.51], [-5.44, 6.28, 20.51], [-0.01, 1.57, 20.51], [-1.36, 3.92, 20.51], [-2.72, 6.28, 20.51], [1.35, 3.92, 20.51], [-0.01, 6.28, 20.51], [-1.36, 8.63, 20.51], [4.07, 3.92, 20.51], [2.71, 6.28, 20.51], [1.35, 8.63, 20.51], [5.43, 6.28, 20.51], [-4.12, 3.94, 12.04], [-1.39, 2.37, 14.12], [-4.1, 3.93, 16.24], [-5.5, 6.28, 12.05], [-2.74, 4.72, 14.14], [-5.46, 6.28, 16.24], [-0.04, 1.58, 12.03], [2.69, 0.0, 14.14], [-0.02, 1.57, 16.24], [-1.38, 3.94, 12.03], [1.33, 2.37, 14.12], [-1.38, 3.93, 16.24], [-2.76, 6.33, 12.09], [-0.02, 4.72, 14.12], [-2.74, 6.28, 16.24], [1.32, 3.93, 12.02], [4.04, 2.37, 14.14], [1.34, 3.93, 16.24], [-0.06, 6.29, 11.99], [2.69, 4.72, 14.13], [-0.02, 6.28, 16.24], [-1.39, 8.64, 12.0], [1.32, 7.08, 14.11], [-1.37, 8.64, 16.24], [4.04, 3.98, 12.06], [6.78, 2.37, 14.13], [4.06, 3.93, 16.24], [2.66, 6.29, 12.05], [5.42, 4.72, 14.14], [2.7, 6.28, 16.24], [1.33, 8.65, 12.0], [4.05, 7.08, 14.12], [1.34, 8.64, 16.24], [5.41, 6.28, 12.02], [8.13, 4.72, 14.11], [5.42, 6.28, 16.24], [-2.71, 3.13, 0.92], [-1.34, 2.34, 3.13], [-4.13, 3.9, 5.21], [-1.38, 2.36, 9.87], [-4.07, 5.49, 0.91], [-2.7, 4.7, 3.11], [-5.38, 6.26, 5.4], [-2.76, 4.84, 9.97], [1.36, 0.78, 0.93], [2.7, 0.02, 3.08], [0.02, 1.56, 5.37], [1.38, 0.77, 7.58], [2.67, 0.01, 9.84], [0.02, 3.13, 0.93], [1.38, 2.35, 3.15], [-1.3, 3.9, 5.28], [0.02, 3.12, 7.57], [1.32, 2.35, 9.84], [-1.35, 5.49, 0.91], [0.04, 4.72, 3.1], [-2.68, 6.26, 5.31], [-1.14, 5.52, 7.48], [-0.03, 4.71, 9.82], [2.73, 3.13, 0.92], [4.1, 2.34, 3.14], [1.39, 3.91, 5.37], [2.68, 3.12, 7.58], [3.97, 2.42, 10.01], [1.38, 5.49, 0.94], [2.74, 4.69, 3.15], [0.05, 6.29, 5.33], [1.43, 5.45, 7.58], [2.69, 4.73, 9.84], [0.01, 7.84, 0.92], [1.38, 7.07, 3.13], [-1.36, 8.62, 5.36], [-0.07, 7.9, 7.56], [1.3, 7.08, 9.84], [5.44, 3.14, 0.93], [6.82, 2.35, 3.12], [4.12, 3.88, 5.4], [4.79, 1.79, 7.78], [6.71, 2.4, 9.76], [4.08, 5.49, 0.92], [5.45, 4.68, 3.11], [2.76, 6.25, 5.37], [4.15, 5.42, 7.59], [5.4, 4.76, 9.83], [2.73, 7.84, 0.91], [4.1, 7.03, 3.1], [1.36, 8.65, 5.36], [2.56, 7.8, 7.57], [4.0, 7.04, 9.91], [6.8, 5.49, 0.91], [8.16, 4.71, 3.14], [5.46, 6.23, 5.34], [6.8, 5.47, 7.58], [8.11, 4.72, 9.81], [-2.95, 3.48, 7.6]]}, "run_times": ["search for forms and paths on the learned potential PET-MAD, 13 runs (107 to 120 atoms): 2 to 3,549 s each on 8 vCPUs (AMD EPYC, Intel Xeon).", "search for forms and paths on the learned potential PET-MAD, 2 runs (119 to 121 atoms): 686 to 4,163 s each on 16 vCPUs (AMD EPYC, Intel Xeon).", "force constants on the learned potential PET-MAD, from which DFT's optimiser starts, 5 runs (119 to 120 atoms): 32 to 67 s each on 8 vCPUs (Intel Xeon).", "r²SCAN relaxations of forms, paths and saddles in the DFT code, 5 runs (119 to 120 atoms): 28 to 60 s each on one H100.", "r²SCAN single point, with a search for lower electronic states, in the DFT code, 5 runs (119 to 120 atoms): 53 to 75 s each on one H100.", "PBEsol stresses of the perfect crystal, for its lattice, in the DFT code (1 atoms): 5 s on 16 vCPUs (AMD EPYC).", "PBEsol single point, with a search for lower electronic states, in the DFT code, 3 runs (119 to 120 atoms): 25 to 38 s each on one H100.", "RPBE stresses of the perfect crystal, for its lattice, in the DFT code (1 atoms): 5 s on 16 vCPUs (AMD EPYC).", "RPBE single point, with a search for lower electronic states, in the DFT code, 3 runs (119 to 120 atoms): 25 to 29 s each on one H100.", "r²SCAN single point, with a search for lower electronic states, in the DFT code, 2 runs (108 to 120 atoms): 49 to 50 s each on one H200.", "PBEsol single point, with a search for lower electronic states, in the DFT code (120 atoms): 23 s on one H200.", "RPBE single point, with a search for lower electronic states, in the DFT code (120 atoms): 27 s on one H200.", "r²SCAN relaxations of forms, paths and saddles in the DFT code, 5 runs (107 to 108 atoms): 714 to 2,849 s each on 8 vCPUs (Intel Xeon).", "r²SCAN single point, with a search for lower electronic states, in the DFT code, 5 runs (107 to 108 atoms): 349 to 756 s each on 16 vCPUs (AMD EPYC, Intel Xeon, Intel Xeon 6975P-C).", "PBEsol single point, with a search for lower electronic states, in the DFT code, 4 runs (107 to 108 atoms): 206 to 347 s each on 8 vCPUs (AMD EPYC, AMD EPYC 9755, Intel Xeon).", "RPBE single point, with a search for lower electronic states, in the DFT code, 4 runs (107 to 108 atoms): 249 to 365 s each on 8 vCPUs (AMD EPYC, AMD EPYC 9755)."]}